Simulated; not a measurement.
{"property": "how strain changes a point defect's energies", "host": "germanium", "formula": "Ge", "defect": "vanadium on a site of Ge", "symbol": "V_Ge", "method": "Plane-wave PAW DFT, in a supercell of 256 sites with one k-point away from Γ, Gaussian smearing of 0.01 eV and no symmetry, at 0 K and without vibrations, dispersion or spin–orbit coupling. Each charge starts from its own lowest site, structure and spin, which a search of many sites, rebonded shapes and random moves had found in r²SCAN and HSE06, without strain. HSE06 relaxed the atoms to 0.005 eV/Å without strain, and to 0.01 at each strain of the series. DD-r²SCAN and r²SCAN each moved the atoms again, without strain. Each method has its own lattice and elastic constants, and its cutoff's middle is 390 eV in HSE06, 450 eV in DD-r²SCAN and 450 eV in r²SCAN. DD-r²SCAN is a dielectric-dependent global hybrid on r²SCAN, whose 5.8% of exact exchange is the inverse of r²SCAN's optical permittivity. Each relaxed cell was searched for lower electronic states, with an open shell's net spin held. A strained one starts from the unstrained structure and magnetic order, so another form may come lower under strain. Dipoles come from the stress less the perfect supercell's, averaged over the defect's own symmetry. Charged formation energies have Kumagai and Oba's correction, with r²SCAN's static permittivity and its slope in the strain. Their dipoles take the band edge's own slope, in place of the program's estimated offset.", "known_error": "Against measurements, and as a share of their mean size, HSE06 missed the volumes of 12 dopants in Si, Ge, GaAs and diamond by 20% on average, the pressure shifts of 16 levels in Si, Ge, GaAs and InP by 19%, and the traceless dipoles of 6 defects in Si and diamond by 26%, with every clear sign right. Most of those levels' shifts are largely the band's own. No other host was checked, and so no oxide or nitride.", "definitions": "Strain and stress are positive in tension. The conventional cell's a lies along x and its b in the plane of x and y, and tensors are listed as xx, yy, zz, yz, xz and xy. The elastic dipole is minus the formation energy's slope in the strain, with the atoms' chemical potentials fixed. The relaxation volume is that energy's slope in the pressure, where 1 Å³ is 6.24 meV/GPa. It's the crystal's change of volume at a fixed number of sites. An atom's listed neighbours are only its nearest, and may leave out bonds that are over about a tenth longer. A charged defect's values depend on where its electrons go, and have the Fermi level tied to the valence band's top unless they name the conduction band. Where a strain splits either edge, dipoles and slopes take its mean, while the series takes the highest valence state and the lowest conduction one. Germanium's gap and conduction edge are taken at L, as in the real crystal, though a method can put Γ lower. Under biaxial strain the crystal is a film on the named plane with a free face, and under uniaxial stress a bar along the named direction with free sides, both by linear elasticity.", "notes": ["In this host relaxation volumes, and the slopes that follow from them, depend on the supercell's size. In r²SCAN a larger supercell changed 9 of 13 tested states' relaxation volumes in this host by 12 to 36%."], "host_crystal": {"space_group": "Fd-3m", "a_b_c_Å": {"HSE06": [5.686, 5.686, 5.686], "DD-r²SCAN": [5.667, 5.667, 5.667], "r²SCAN": [5.676, 5.676, 5.676]}, "volume_per_atom_Å3": {"HSE06": 22.98, "DD-r²SCAN": 22.75, "r²SCAN": 22.86}, "bulk_modulus_GPa": {"HSE06": 72, "DD-r²SCAN": 74, "r²SCAN": 72}, "elastic_constants_in_HSE06_GPa": {"C11": 128, "C12": 44, "C44": 68}, "band_gap_eV": {"HSE06": 0.74, "DD-r²SCAN": 0.67, "r²SCAN": 0.43}, "gap_under_pressure_meV_per_GPa": {"HSE06": 50.6, "DD-r²SCAN": 48.3, "r²SCAN": 46.5}, "dipole_to_add_per_unit_charge_for_the_conduction_band_in_HSE06_eV": [3.7, 3.7, 3.7, 0.0, 0.0, 0.0]}, "states": [{"charge": -1, "net_spin_μB": 2, "structure_in_HSE06": {"point_group_within_0.04_Å": "-43m", "in_words": "One V has 4 Ge at 2.48 Å, and lies on a site of Ge, which in the perfect crystal has 4 neighbours at a mean 2.46 Å. The largest moments, in μB, are 2.16 on V.", "nearest_atoms_Å": ["V 0.00 0.00 0.00", "Ge 1.43 -1.43 -1.43", "Ge -1.43 1.43 -1.43", "Ge -1.43 -1.43 1.43", "Ge 1.43 1.43 1.43"]}, "Bader_charges_and_volumes_in_HSE06": "V +1.05 e and 15.0 Å³", "elastic_dipole_eV": {"HSE06": [2.5, 2.5, 2.5, 0.0, 0.0, 0.0], "DD-r²SCAN": [2.3, 2.3, 2.3, 0.0, 0.0, 0.0], "r²SCAN": [2.0, 2.0, 2.0, 0.0, 0.0, 0.0]}, "relaxation_volume_Å3": {"HSE06": 5.6, "DD-r²SCAN": 5.0, "r²SCAN": 4.6}, "relaxation_volume_with_the_Fermi_level_at_the_conduction_band_Å3": {"HSE06": -2.5, "DD-r²SCAN": -2.7, "r²SCAN": -2.9}, "slopes_of_the_formation_energy": {"meV_per_%_of_biaxial_strain": {"(0 0 1)": {"HSE06": -33, "DD-r²SCAN": -30, "r²SCAN": -27}}, "meV_per_%_of_strain_under_uniaxial_stress": {"[1 1 0]": {"HSE06": -16, "DD-r²SCAN": -15, "r²SCAN": -13}}}}], "agreement_of_the_methods": "Each of the defect's volumes and slopes has 3 methods. Of the 4 that aren't close to zero, they agree on every sign, and their range is a median 19% of the largest size. With r²SCAN in a supercell of 440 sites with its own shape and k-point, the relaxation volume of the charge -1 is 4.0 Å³ against 4.6, which differs by 2% of the host's volume per atom. Its dipole's components change by up to 0.2 eV and its principal values by 0.2, of at most 2.0.", "series_in_HSE06": {"hydrostatic_pressure": {"volume_change_%": [-1.5, 0.0, 1.5], "pressure_GPa": [1.13, 0.0, -1.04], "band_gap_eV": [0.796, 0.74, 0.686], "charge_-1": {"change_in_formation_energy_meV": [38, 0, -38], "mean_distance_from_V_to_its_4_nearest_Ge_Å": [2.469, 2.482, 2.494]}}, "biaxial_strain_on_(0 0 1)": {"strain_%": [-2.0, -1.0, 0.0, 1.0, 2.0], "stress_GPa": [-3.05, -1.47, 0.0, 1.36, 2.62], "volume_change_per_unit_strain": 1.3, "band_gap_eV": [0.715, 0.735, 0.74, 0.598, 0.45], "rise_of_the_valence_top_beyond_its_mean_slope_meV": [101, 48, 0, 91, 179], "what_spin–orbit_coupling_would_add_to_that_rise_meV": [1, 0, 0, -35, -54], "charge_-1": {"change_in_formation_energy_meV": [-60, -21, 0, -129, -262], "mean_distance_from_V_to_its_4_nearest_Ge_Å": [2.461, 2.471, 2.482, 2.492, 2.503]}}, "uniaxial_stress_along_[1 1 0]": {"strain_%": [-1.0, 0.0, 1.0], "stress_GPa": [-1.42, 0.0, 1.35], "volume_change_per_unit_strain": 0.64, "band_gap_eV": [0.639, 0.74, 0.616], "rise_of_the_valence_top_beyond_its_mean_slope_meV": [68, 0, 44], "what_spin–orbit_coupling_would_add_to_that_rise_meV": [-27, 0, -12], "charge_-1": {"change_in_formation_energy_meV": [-55, 0, -63], "mean_distance_from_V_to_its_4_nearest_Ge_Å": [2.476, 2.482, 2.487]}}}, "run_times": ["HSE06 relaxation and search for lower states of the perfect supercell, in the DFT code (256 atoms): 84 s on one H200.", "HSE06 relaxation and search for lower states, in the DFT code (256 atoms): 125 s on one H100.", "HSE06 relaxations and searches for lower states under strain of the perfect supercell, in the DFT code, 3 runs (256 atoms): 146 to 266 s each on one H200.", "HSE06 relaxations and searches for lower states under strain, in the DFT code (256 atoms): 764 s on one H100.", "DD-r²SCAN relaxation and search for lower states of the perfect supercell, in the DFT code (256 atoms): 108 s on one H200.", "DD-r²SCAN relaxation and search for lower states, in the DFT code (256 atoms): 118 s on one H100.", "r²SCAN relaxation and search for lower states of the perfect supercell, in the DFT code, 2 runs (256 to 440 atoms): 252 to 864 s each on 32 vCPUs (AMD EPYC).", "r²SCAN relaxation and search for lower states, in the DFT code, 2 runs (256 to 440 atoms): 826 to 1,113 s each on 32 vCPUs (AMD EPYC, AMD EPYC 9755).", "r²SCAN relaxation and search for lower states, in the DFT code, in which at least one calculation stopped for want of memory: 1,334 s on 32 vCPUs (AMD EPYC 9755)."]}